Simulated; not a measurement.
{"property": "segregation of a dopant, solute or vacancy to a planar fault", "host": "SiC", "host_structure": "4H", "fault": "quadruple Shockley stacking fault (4,4) on (0 0 0 1)", "guest": "Ti on a site of Si, neutral", "series": ["Guests on sites of Si at the quadruple Shockley stacking fault (4,4) on (0 0 0 1) in 4H-SiC"], "definition": "A segregation energy is that of the cell with the guest at a site, less that with it at the reference, 13.5 Å from the fault's middle. A negative one means that the fault binds the guest. The fault's numbers are Zhdanov's, counted towards the Si face. The record is for this charge alone, which needn't be the stable one. The perfect crystal has two unlike sites, and the reference is the lower, which is cubic. Far from the fault the hexagonal one lies 0.110 eV higher in r²SCAN, and that much of such a site's energy isn't the fault's doing.", "method": "r²SCAN in VASP 6.6.1, with plane waves and PAW, in a fixed periodic cell of 288 sites, in which the faults lie 30 Å apart and the guest 10.7 Å from its images. The learned potential PET-MAD, which knows no charge, relaxed 24 starts, with the guest or its neighbours pushed off each site. r²SCAN relaxed every atom, from each ideal site, shaken and without symmetry. It took the PAW files C, Si and Ti_sv, and our own optimiser moved the atoms. Any Bader charges are critic2's, on VASP's grid, and any moments are within the PAW spheres. The plane waves had a cutoff of 500 eV, with Gaussian smearing of 0.01 eV, and energies are taken to zero width. The k-mesh was 2×2×1, shifted off Γ. Each final structure was run with and without spin, unless it had closed shells and a gap of over 0.4 eV, and the lower state kept. HSE06 and PBEsol repeated the main sites as single points on r²SCAN's structures, at 500 and 500 eV. The structures were scaled by 1.001 for PBEsol, which brings the pure host to that functional's own volume. HSE06 began from r²SCAN's spin, at the one k-point (¼, ¼, ¼) and with a coarser grid for the orbitals, and its energies add r²SCAN's change from those to its own mesh and grid. There is no spin–orbit coupling, and no vibration or temperature. Neighbours are listed out to 2.30 Å, or to 1.22 times the nearest one's distance if that is more. The clean fault's and the perfect crystal's values are from smaller cells, with their own meshes and cutoffs.", "known_errors": "No segregation energy has been checked against a measurement. Wider or longer cells moved ten guests' energies by 0.003 eV (3%) on average, and at most by 0.019. A search with about three times the starts, and harder shakes, changed one of 32 cases drawn at random by over 0.01 eV: an interstitial H, by 0.08. None of those guests had a lone pair. Any checks and tests that are quoted were made in another program, our DFT code, on like cells. On 33 cases in semiconductors, the two programs' segregation energies differed on average by 0.005 eV (2%) in r²SCAN and 0.004 (2%) in HSE06, and at most by 0.04 of 1.5 eV.", "segregation_energy_on_the_site_nearest_the_fault's_middle_eV": {"r2SCAN": 0.103, "HSE06": 0.088, "PBEsol": 0.082}, "agreement": "The methods agree on the sign. They span 0.021, or 23% of their mean size.", "lowest_site_near_the_fault": {"height_ang": 1.57, "segregation_energy_eV": {"r2SCAN": 0.007, "HSE06": 0.008, "PBEsol": 0.008}}, "sites": [{"height_ang": -0.95, "segregation_energy_eV": {"r2SCAN": 0.103, "HSE06": 0.088, "PBEsol": 0.082}, "r2SCAN": {"without_the_guest": {"stacking": "hexagonal", "neighbours_ang": "3 C at 1.885, 1 C at 1.893"}, "neighbours_ang": "4 C at 1.999", "move_off_the_site_ang": 0.0, "bader_charge_e": 1.8, "gap_on_a_mesh_that_misses_the_band_edges_eV": 2.42}}, {"height_ang": 1.57, "segregation_energy_eV": {"r2SCAN": 0.007, "HSE06": 0.008, "PBEsol": 0.008}, "r2SCAN": {"without_the_guest": {"stacking": "cubic", "neighbours_ang": "4 C at 1.884"}, "neighbours_ang": "3 C at 2.001, 1 C at 2.022", "move_off_the_site_ang": 0.05, "bader_charge_e": 1.8, "gap_on_a_mesh_that_misses_the_band_edges_eV": 2.46}}, {"height_ang": -3.46, "segregation_energy_eV": {"r2SCAN": 0.088}, "r2SCAN": {"without_the_guest": {"stacking": "cubic", "neighbours_ang": "4 C at 1.884"}, "neighbours_ang": "3 C at 1.998, 1 C at 2.005", "move_off_the_site_ang": 0.0, "bader_charge_e": 1.8, "gap_on_a_mesh_that_misses_the_band_edges_eV": 2.46}}, {"height_ang": 4.09, "segregation_energy_eV": {"r2SCAN": 0.102}, "r2SCAN": {"without_the_guest": {"stacking": "cubic", "neighbours_ang": "3 C at 1.883, 1 C at 1.888"}, "neighbours_ang": "3 C at 1.998, 1 C at 2.006", "move_off_the_site_ang": 0.0, "bader_charge_e": 1.8, "gap_on_a_mesh_that_misses_the_band_edges_eV": 2.41}}, {"height_ang": -13.53, "role": "the reference", "stands_at_eV": 0.0, "r2SCAN": {"without_the_guest": {"stacking": "cubic", "neighbours_ang": "4 C at 1.884"}, "neighbours_ang": "3 C at 2.001, 1 C at 2.021", "move_off_the_site_ang": 0.05, "bader_charge_e": 1.8, "gap_on_a_mesh_that_misses_the_band_edges_eV": 2.53}}, {"height_ang": 14.15, "segregation_energy_eV": {"r2SCAN": 0.11}, "r2SCAN": {"without_the_guest": {"stacking": "hexagonal", "neighbours_ang": "3 C at 1.885, 1 C at 1.892"}, "neighbours_ang": "4 C at 2.000", "move_off_the_site_ang": 0.0, "bader_charge_e": 1.8, "gap_on_a_mesh_that_misses_the_band_edges_eV": 2.53}}], "relaxation_volume_at_the_reference_from_the_cell's_pressure_r2SCAN_ang3": 5.4, "clean_fault_r2SCAN": {"energy_mJ_per_m2": -4.2, "expansion_along_the_normal_ang": -0.015, "volume_for_each_site_ang3": 10.31}, "perfect_crystal_r2SCAN": {"space_group": "P6_3mc (186)", "unstrained_cell_to_which_the_indices_refer": {"a_ang": 3.076, "b_ang": 3.076, "c_ang": 10.071, "alpha": 90.0, "beta": 90.0, "gamma": 120.0}, "bulk_modulus_at_fixed_shape_and_sites_GPa": 228, "unstrained_gap_on_its_own_denser_mesh_eV": 2.61}, "structures_r2SCAN": {"about": "The atoms are those nearest the guest, in Å from it, with z along the fault's normal.", "cell_ang": [[9.228, -5.328, 0.0], [0.0, 10.655, 0.0], [0.0, 0.0, 30.199]], "at_a_height_of_-0.95_ang": ["Ti 0.000 0.000 0.000", "C 0.000 0.000 1.997", "C 0.000 1.884 -0.673", "C 1.632 -0.942 -0.672", "C -1.632 -0.942 -0.673", "Si 1.544 2.684 -0.003", "Si 3.097 -0.004 -0.003", "Si -1.552 -2.680 -0.003", "Si 1.552 -2.680 -0.003", "Si -3.097 -0.004 -0.003", "Si -1.545 2.684 -0.003", "Si -1.549 -0.894 2.535", "Si 0.000 1.789 2.535", "Si 1.549 -0.895 2.535", "Si -1.550 -0.895 -2.540", "Si 0.000 1.790 -2.540", "Si 1.550 -0.895 -2.540"], "at_the_reference": ["Ti 0.000 0.000 0.000", "C -1.649 0.952 -0.616", "C 0.000 -1.904 -0.616", "C 1.649 0.951 -0.616", "C 0.000 0.000 2.021", "Si -1.561 0.901 -2.479", "Si 0.000 -1.803 -2.479", "Si 1.561 0.901 -2.479", "C 0.000 0.000 -3.074", "Si 1.552 2.684 0.052", "Si 3.101 0.002 0.053", "Si -1.548 -2.686 0.053", "Si 1.548 -2.687 0.053", "Si -3.101 0.002 0.053", "Si -1.552 2.684 0.052", "Si 0.000 1.783 2.581", "Si -1.545 -0.892 2.581", "Si 1.545 -0.892 2.581"]}, "run_times": ["r²SCAN relaxation of the perfect crystal, in VASP (8 atoms): 614 s on 16 vCPUs (AMD EPYC).", "r²SCAN relaxation of a fault, with single points of it and of the perfect crystal, in VASP (24 atoms): 314 s on 32 vCPUs (AMD EPYC).", "a search of a guest's sites and forms on the learned potential PET-MAD (288 atoms): 109 s on 16 vCPUs (Intel Xeon).", "r²SCAN runs of the wide cell without a guest, in VASP, 2 runs (288 atoms): 859 to 7,071 s each on 32 vCPUs (AMD EPYC).", "r²SCAN relaxation and single point of a guest at one site, in VASP, 6 runs (288 atoms): 4,090 to 5,568 s each on 32 vCPUs (AMD EPYC).", "HSE06 single points on r²SCAN's structures, in VASP, 3 runs (288 atoms): 2,969 to 4,827 s each on 32 vCPUs (AMD EPYC).", "PBEsol search for the perfect crystal's volume, in VASP (8 atoms): 41 s on 16 vCPUs (AMD EPYC).", "PBEsol single points on r²SCAN's structures, in VASP, 3 runs (288 atoms): 394 to 525 s each on 32 vCPUs (AMD EPYC, Intel Xeon)."]}